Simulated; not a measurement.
{"material": "Fm-3m InTe(111) on C2/c CaAl₄O₇(110)", "family": "metals on semiconductors and insulators", "design": {"substrate": "CaAl4O7", "film": "InTe", "fit": 1}, "method": "One abrupt interface between two stoichiometric slabs in vacuum, at 0 K, with the film strained to the substrate. Indices are on the axes of each space group's standard setting. Each crystal was relaxed beforehand in r²SCAN+rVV10 in VASP. The learned potential PET-MAD ranked its faces and endings, and with D3 chose the arrangement, and but for magnetic metals and some other magnets set the film's thinning and inner displacements and each slab's far face, which DFT holds as they are. r²SCAN+rVV10 in our DFT code (PAW, 480 eV, dipole correction) relaxed up to 6 Å on each side of the interface, and the same atoms of each slab alone, for up to three pairs of endings. The values are those of the pair with the highest work of separation less the cost of its two cuts, which is the potential's less what the bare slabs gain in DFT. Band edges are those of the unstrained bulk crystals in HSE06, plus any spin–orbit shift from r²SCAN in VASP, lined up by the atoms' potentials in each slab's middle, and followed to the interface along any field there.", "check_against_measurements": {"summary": "The barriers were compared with published measurements on 249 pairs, whatever face was measured and with a pair's two barriers related by its measured gap, and were 0.45 eV off for electrons and 0.53 for holes (root mean square), with the largest misses on wide gaps. Their differences between two substrates under one metal beat predicting none, though for electrons only narrowly without the gaps of over 5 eV, but those between two metals on one substrate didn't: they were 0.44 eV off against 0.38, though 70% of those measured at 0.2 eV or more had the right sign. The works were compared with those of 62 pairs, mostly from liquid drops on ceramics or glass and then raised by 28% (the median by which the solid metals' calculated surface energies exceed their liquids' measured surface tensions), and were 0.76 J/m² too high on average, most of all on nitrides, SiC and diamond, and their differences were worse than predicting none (1.04 against 0.54 J/m²). The dipole is unchecked. Where two metals' barriers were calculated to differ by 0.65 eV or more, the measured difference was typically a third of that, so a ranking of metals is the calculation's, and may not hold in real contacts. The 25 electron barriers that were calculated at 0.6 eV or less, with 1.5 eV or more for holes, were 0.5 eV too low on average. About a fifth of the library was added after this comparison: most of its magnets, ordered alloys and semimetals, every crystal of over 24 atoms, and those with Pr, Nd or a noble gas. Eleven electron barriers with those metals, seven of them Cr's, were then 0.77 eV off, or 0.43 without Cr on BN, which was 2.2 eV too low. Three more were stopped unfinished.", "properties": {"electron barrier": {"bar": "missed, with an error in a change of substrate of 0.63 eV, against a bar of 0.40 and 1.31 for predicting no change", "least_change_taken_as_resolved": "0.65 eV"}, "hole barrier": {"bar": "missed, with an error in a change of substrate of 0.80 eV, against a bar of 0.40 and 1.71 for predicting no change", "least_change_taken_as_resolved": "0.8 eV"}}, "failed": {"a barrier's change between two metals on one substrate": "an error of 0.44 eV, against a bar of 0.40 and 0.38 for predicting no change", "work of separation": "an error in a change of 1.04 J/m², against a bar of 0.45 and 0.54 for predicting no change"}}, "known_limit": "Against measurements of liquid metals on crystals with a gap, this method's works of separation did worse than predicting no change. They are those of ideal, clean faces, and can be many times the measured ones, above all on diamond, SiC and nitrides.", "warnings": ["Nothing tests how far the two crystals would react in time, or whether this interface could be grown. Other faces, endings or oxygen contents can give very different values."], "caution": "Some of these results are doubtful; see the notes after them.", "substrate": {"formula": "CaAl4O7", "space_group": "C2/c", "lattice_lengths_A": [12.825, 8.862, 5.441], "face": "(110)", "cells_in_the_ending": 1, "outer_planes_before_relaxing": "AlO, O₂ at 0.6 Å, Ca at 0.9 Å, AlO at 1.3 Å", "on_the_relaxed_bare_face": "each element's outermost atom lies at a depth of 0.0 Å for O, 0.5 Å for Al and 1.0 Å for Ca", "hse06_gap_eV": 5.88, "r2scan_rvv10_gap_without_spin_orbit_coupling_eV": 4.73, "spin_orbit_coupling_included": false, "bare_ionisation_energy_eV": 7.37, "bare_electron_affinity_eV": 1.49}, "film": {"formula": "InTe", "space_group": "Fm-3m", "lattice_lengths_A": [6.197, 6.197, 6.197], "face": "(111)", "cells_in_the_ending": 1, "outer_planes_before_relaxing": "In, Te at 1.8 Å", "on_the_relaxed_bare_face": "each element's outermost atom lies at a depth of 0.0 Å for In and 1.8 Å for Te", "note": "The lattice lengths are the unstrained crystal's, and the bare levels the strained film's.", "bare_work_function_eV": 4.17}, "fit": "7 cells of InTe(111) on 3 of CaAl₄O₇(110), with [1-21] along [1-10], in 123.6 Å² and 272 atoms; the film is strained by +3.5% and +2.7% in the plane and −3.3% along its normal", "values": {"electron_barrier_eV": 2.29, "hole_barrier_eV": 3.59, "work_of_separation_J_per_m2": 0.91, "shortest_distance_across_A": 2.17, "interface_dipole_eV": 0.39}, "standard_errors": {}, "definitions": {"electron_barrier_eV": "The substrate's conduction edge less the Fermi level.", "hole_barrier_eV": "The Fermi level less the substrate's valence edge.", "work_of_separation_J_per_m2": "The energy to part the interface into two relaxed slabs, with the film still strained.", "shortest_distance_across_A": "The shortest distance between an atom of the substrate and one of the film.", "interface_dipole_eV": "How far joining raises the film's levels against the substrate's, from where a common vacuum level puts them."}, "search": ["the learned potential PET-MAD, with D3's dispersion, relaxed 32 placings of 2 pairs of endings, and has a work of separation of 0.89 J/m² for this one", "CaAl₄O₇ ends, before relaxing and in one cell of its face, in AlO, O₂ at 0.6 Å, Ca at 0.9 Å, AlO at 1.3 Å", "InTe ends, before relaxing and in one cell of its face, in In, Te at 1.8 Å"], "other_endings": ["in the same DFT with InTe ending in Te, In at 1.8 Å, which ranks 0.24 J/m² behind: electron barrier 3.04 eV, hole barrier 2.84 eV, dipole +0.54 eV and work of separation 0.63 J/m², with a bare work function of 5.07 eV for InTe and In–O nearest across (its joined cell's furthest atom, of In, moved 1.89 Å; less sure, for a rearranged joined cell and the start of a reaction or of mixing)"], "bonding": "shortest distance across 2.17 Å (In–O, the film's atom first); contacts within 1.17 times their covalent radii and 0.7 Å of both atoms' shortest: In–O 3.2 per nm² at 2.17–2.28 Å, In–Al 2.4 per nm² at 2.62–2.73 Å, Te–Ca 0.8 per nm² at 3.62 Å", "structure": {"cell_A": [[-1.839, 7.574, 0.0], [-16.323, 0.0, 0.0], [0.0, 0.0, 48.0]], "symbols": "O Al O O Ca Al O Al O O Al O O Al O O Al O Al Ca O O Al O O Al O O Ca Al O Al O O Al O O Al O O Al O Al Ca O O Al O O Al O O Ca Al O Al O O Al O O Al O O Al O Al Ca O O Al O O Al O O Ca Al O Al O O Al O O Al O O Al O Al Ca O O Al O O Al O O Ca Al O Al O O Al O O Al O O Al O Al Ca O O Al O O Al O O Ca Al O Al O O Al O O Al O O Al O Al Ca O O Al O O Al O O Ca Al O Al O O Al O O Al O O Al O Al Ca O O Al O O Al O O Ca Al O Al O O Al O O Al O O Al O Al Ca O O Al O O Al O O Ca Al O Al O O Al O O Al O O Al O Al Ca O O Al O Te In Te In Te In Te In Te In Te In Te In Te In Te In Te In Te In Te In Te In Te In Te In Te In Te In Te In Te In Te In Te In Te In Te In Te In Te In Te In Te In Te In", "substrate_atoms": 216, "positions_from_the_learned_potential_A": [[-8.18, 5.92, 6.6], [-12.18, 5.22, 7.08], [-8.78, 1.91, 7.22], [-10.96, 6.34, 7.36], [-10.5, 0.71, 7.55], [-9.34, 6.05, 7.91], [-6.69, 3.77, 7.99], [-8.32, 2.98, 8.44], [-9.42, 4.41, 8.69], [-8.62, 7.3, 8.87], [-10.95, 3.7, 9.35], [-10.57, 2.02, 9.58], [-7.83, 2.38, 10.04], [-7.28, 0.71, 10.21], [-11.47, 4.67, 10.67], [-10.69, 7.55, 10.75], [-10.0, 1.3, 11.07], [-6.13, 0.56, 11.58], [-10.79, 5.97, 11.58], [-7.76, 3.78, 11.99], [-9.18, 5.65, 12.17], [-9.49, 2.27, 12.4], [-8.07, 6.86, 12.83], [-11.9, 6.2, 12.93], [-6.34, 3.36, 13.83], [-10.17, 2.71, 13.93], [-8.75, 7.29, 14.36], [-9.06, 3.91, 14.58], [-10.48, 5.78, 14.76], [-7.45, 3.6, 15.17], [-10.27, 1.42, 15.18], [-6.4, 0.69, 15.68], [-7.55, 2.01, 16.0], [-6.77, 4.92, 16.07], [-9.12, 1.3, 16.53], [-10.48, 7.2, 16.74], [-7.76, 7.54, 17.21], [-7.28, 5.87, 17.41], [-9.63, 2.25, 17.88], [-8.85, 5.16, 17.95], [-10.0, 6.48, 18.26], [-11.57, 5.75, 18.77], [-8.95, 3.57, 18.77], [-5.92, 1.39, 19.18], [-7.34, 3.26, 19.36], [-9.49, 7.46, 19.58], [-11.67, 4.47, 20.01], [-10.06, 3.81, 20.12], [-9.94, 0.97, 21.01], [-8.33, 0.32, 21.12], [-6.91, 4.9, 21.55], [-7.22, 1.52, 21.77], [-8.64, 3.39, 21.95], [-11.04, 1.22, 22.37], [-10.26, 6.57, 22.33], [-11.83, 5.87, 22.85], [-7.5, 7.19, 23.18], [-10.39, 2.51, 23.32], [-9.08, 6.46, 23.66], [-8.64, 4.79, 23.94], [-11.37, 5.14, 24.37], [-10.89, 3.48, 24.65], [-9.61, 7.46, 24.93], [-7.03, 2.8, 25.26], [-8.16, 4.17, 25.52], [-9.73, 3.4, 26.02], [-7.17, 1.14, 25.97], [-11.6, 6.87, 25.99], [-11.09, 1.0, 26.76], [-7.64, 5.25, 26.77], [-9.82, 2.1, 27.23], [-8.44, 1.06, 27.13], [-2.74, 5.92, 6.6], [-6.74, 5.22, 7.08], [-3.34, 1.91, 7.22], [-5.52, 6.34, 7.36], [-5.06, 0.71, 7.55], [-3.9, 6.05, 7.91], [-1.25, 3.77, 7.99], [-2.87, 2.98, 8.44], [-3.98, 4.41, 8.69], [-3.18, 7.3, 8.87], [-5.51, 3.7, 9.35], [-5.13, 2.02, 9.58], [-2.39, 2.38, 10.04], [-1.83, 0.71, 10.21], [-6.03, 4.67, 10.67], [-5.25, 7.55, 10.75], [-4.56, 1.3, 11.07], [-0.69, 0.56, 11.58], [-5.35, 5.97, 11.58], [-2.32, 3.78, 11.99], [-3.74, 5.65, 12.17], [-4.05, 2.27, 12.4], [-2.63, 6.86, 12.83], [-6.46, 6.2, 12.93], [-0.9, 3.36, 13.83], [-4.73, 2.71, 13.93], [-3.31, 7.29, 14.36], [-3.62, 3.91, 14.58], [-5.04, 5.78, 14.76], [-2.01, 3.6, 15.17], [-4.83, 1.42, 15.18], [-0.96, 0.69, 15.68], [-2.11, 2.01, 16.0], [-1.33, 4.92, 16.07], [-3.68, 1.3, 16.53], [-5.04, 7.2, 16.74], [-2.32, 7.54, 17.21], [-1.84, 5.87, 17.41], [-4.19, 2.25, 17.88], [-3.4, 5.16, 17.95], [-4.56, 6.48, 18.26], [-6.13, 5.75, 18.77], [-3.51, 3.57, 18.77], [-0.48, 1.39, 19.18], [-1.9, 3.26, 19.36], [-4.05, 7.46, 19.58], [-6.23, 4.47, 20.01], [-4.62, 3.81, 20.12], [-4.5, 0.97, 21.01], [-2.89, 0.32, 21.12], [-1.47, 4.9, 21.55], [-1.78, 1.52, 21.77], [-3.2, 3.39, 21.95], [-5.61, 1.21, 22.35], [-4.79, 6.59, 22.34], [-6.35, 5.87, 22.84], [-2.08, 7.21, 23.19], [-4.96, 2.52, 23.27], [-3.64, 6.47, 23.7], [-3.15, 4.8, 23.91], [-5.9, 5.14, 24.37], [-5.48, 3.46, 24.62], [-4.16, 7.42, 25.03], [-1.54, 2.77, 25.21], [-2.71, 4.11, 25.47], [-4.28, 3.36, 25.94], [-1.71, 1.15, 26.0], [-6.03, 6.69, 26.17], [-5.56, 0.88, 26.6], [-2.18, 5.13, 26.75], [-4.42, 2.07, 27.17], [-2.92, 1.23, 27.24], [-13.62, 5.92, 6.6], [-1.3, 5.22, 7.08], [-14.22, 1.91, 7.22], [-16.4, 6.34, 7.36], [-15.94, 0.71, 7.55], [-14.78, 6.05, 7.91], [-12.13, 3.77, 7.99], [-13.76, 2.98, 8.44], [-14.86, 4.41, 8.69], [-14.06, 7.3, 8.87], [-16.39, 3.7, 9.35], [-16.01, 2.02, 9.58], [-13.27, 2.38, 10.04], [-12.72, 0.71, 10.21], [-16.91, 4.67, 10.67], [-16.13, 7.55, 10.75], [-15.44, 1.3, 11.07], [-11.57, 0.56, 11.58], [-16.23, 5.97, 11.58], [-13.2, 3.78, 11.99], [-14.62, 5.65, 12.17], [-14.93, 2.27, 12.4], [-13.51, 6.86, 12.83], [-17.34, 6.2, 12.93], [-11.78, 3.36, 13.83], [-15.61, 2.71, 13.93], [-14.19, 7.29, 14.36], [-14.5, 3.91, 14.58], [-15.92, 5.78, 14.76], [-12.89, 3.6, 15.17], [-15.71, 1.42, 15.18], [-11.84, 0.69, 15.68], [-12.99, 2.01, 16.0], [-12.21, 4.92, 16.07], [-14.56, 1.3, 16.53], [-15.92, 7.2, 16.74], [-13.2, 7.54, 17.21], [-12.72, 5.87, 17.41], [-15.07, 2.25, 17.88], [-14.29, 5.16, 17.95], [-15.44, 6.48, 18.26], [-17.01, 5.75, 18.77], [-14.39, 3.57, 18.77], [-11.36, 1.39, 19.18], [-12.78, 3.26, 19.36], [-14.93, 7.46, 19.58], [-17.11, 4.47, 20.01], [-15.5, 3.81, 20.12], [-15.38, 0.97, 21.01], [-13.77, 0.32, 21.12], [-12.35, 4.9, 21.55], [-12.66, 1.52, 21.77], [-14.08, 3.39, 21.95], [-16.49, 1.22, 22.35], [-15.69, 6.64, 22.4], [-17.26, 5.88, 22.85], [-12.95, 7.23, 23.27], [-15.82, 2.54, 23.25], [-14.56, 6.55, 23.78], [-14.08, 4.87, 23.96], [-16.78, 5.17, 24.39], [-16.32, 3.49, 24.59], [-15.07, 7.5, 25.15], [-12.48, 2.83, 25.29], [-13.58, 4.22, 25.52], [-15.15, 3.39, 25.95], [-12.66, 1.26, 26.13], [-16.89, 6.57, 26.29], [-16.4, 0.84, 26.56], [-13.07, 5.29, 26.77], [-15.44, 2.15, 27.18], [-13.85, 1.4, 27.48], [-14.42, 3.37, 41.4], [-16.93, 4.09, 40.09], [-16.32, 1.58, 38.03], [-14.43, 3.38, 36.41], [-16.93, 4.1, 34.68], [-16.36, 1.63, 32.89], [-14.23, 3.18, 30.96], [-16.73, 3.43, 29.23], [-11.3, 0.13, 41.4], [-13.81, 0.84, 40.09], [-15.04, 5.91, 38.03], [-11.31, 0.14, 36.41], [-13.81, 0.86, 34.68], [-15.02, 5.88, 32.81], [-12.9, 7.54, 30.77], [-13.49, 0.8, 29.61], [-6.9, 1.21, 41.4], [-9.41, 1.93, 40.09], [-10.64, 6.99, 38.03], [-6.91, 1.22, 36.41], [-9.41, 1.94, 34.68], [-10.61, 7.04, 33.02], [-7.01, 1.3, 31.1], [-9.47, 2.27, 29.84], [-10.02, 4.46, 41.4], [-12.53, 5.17, 40.09], [-11.92, 2.66, 38.03], [-10.03, 4.47, 36.41], [-12.53, 5.19, 34.68], [-11.92, 2.66, 33.03], [-10.02, 4.43, 31.58], [-12.2, 4.72, 28.71], [-2.5, 2.29, 41.4], [-5.01, 3.01, 40.09], [-4.4, 0.5, 38.03], [-2.51, 2.3, 36.41], [-5.01, 3.02, 34.68], [-4.36, 0.46, 32.85], [-2.48, 2.41, 30.98], [-5.11, 3.05, 29.6], [-5.62, 5.54, 41.4], [-8.13, 6.25, 40.09], [-7.52, 3.75, 38.03], [-5.63, 5.55, 36.41], [-8.13, 6.27, 34.68], [-7.45, 3.73, 32.91], [-5.88, 5.4, 31.06], [-8.76, 5.91, 28.52], [-17.54, 6.62, 41.4], [-3.72, 7.34, 40.09], [-3.12, 4.83, 38.03], [-17.55, 6.63, 36.41], [-3.73, 7.35, 34.68], [-3.25, 4.79, 32.84], [-17.23, 6.27, 29.97], [-3.5, 5.91, 28.28]], "relaxed_positions_A": [[-8.18, 5.92, 6.6], [-12.18, 5.22, 7.08], [-8.78, 1.91, 7.22], [-10.96, 6.34, 7.36], [-10.5, 0.71, 7.55], [-9.34, 6.05, 7.91], [-6.69, 3.77, 7.99], [-8.32, 2.98, 8.44], [-9.42, 4.41, 8.69], [-8.62, 7.3, 8.87], [-10.95, 3.7, 9.35], [-10.57, 2.02, 9.58], [-7.83, 2.38, 10.04], [-7.28, 0.71, 10.21], [-11.47, 4.67, 10.67], [-10.69, 7.55, 10.75], [-10.0, 1.3, 11.07], [-6.13, 0.56, 11.58], [-10.79, 5.97, 11.58], [-7.76, 3.78, 11.99], [-9.18, 5.65, 12.17], [-9.49, 2.27, 12.4], [-8.07, 6.86, 12.83], [-11.9, 6.2, 12.93], [-6.34, 3.36, 13.83], [-10.17, 2.71, 13.93], [-8.75, 7.29, 14.36], [-9.06, 3.91, 14.58], [-10.48, 5.78, 14.76], [-7.45, 3.6, 15.17], [-10.27, 1.42, 15.18], [-6.4, 0.69, 15.68], [-7.55, 2.01, 16.0], [-6.77, 4.92, 16.07], [-9.12, 1.3, 16.53], [-10.48, 7.2, 16.74], [-7.76, 7.54, 17.21], [-7.28, 5.87, 17.41], [-9.63, 2.25, 17.88], [-8.85, 5.16, 17.95], [-10.0, 6.48, 18.26], [-11.57, 5.75, 18.77], [-8.95, 3.57, 18.77], [-5.92, 1.39, 19.18], [-7.34, 3.26, 19.36], [-9.49, 7.46, 19.58], [-11.67, 4.47, 20.01], [-10.06, 3.81, 20.12], [-9.94, 0.97, 21.01], [-8.33, 0.32, 21.12], [-6.91, 4.9, 21.55], [-7.22, 1.52, 21.77], [-8.64, 3.39, 21.95], [-11.05, 1.22, 22.37], [-10.26, 6.57, 22.32], [-11.84, 5.87, 22.86], [-7.52, 7.19, 23.17], [-10.4, 2.54, 23.29], [-9.09, 6.45, 23.66], [-8.6, 4.79, 23.91], [-11.32, 5.16, 24.37], [-10.91, 3.48, 24.64], [-9.63, 7.46, 24.93], [-7.03, 2.79, 25.24], [-8.16, 4.16, 25.5], [-9.73, 3.38, 25.98], [-7.16, 1.14, 25.96], [-11.54, 6.82, 26.09], [-11.07, 0.98, 26.71], [-7.67, 5.24, 26.76], [-9.82, 2.09, 27.21], [-8.42, 1.08, 27.14], [-2.74, 5.92, 6.6], [-6.74, 5.22, 7.08], [-3.34, 1.91, 7.22], [-5.52, 6.34, 7.36], [-5.06, 0.71, 7.55], [-3.9, 6.05, 7.91], [-1.25, 3.77, 7.99], [-2.87, 2.98, 8.44], [-3.98, 4.41, 8.69], [-3.18, 7.3, 8.87], [-5.51, 3.7, 9.35], [-5.13, 2.02, 9.58], [-2.39, 2.38, 10.04], [-1.83, 0.71, 10.21], [-6.03, 4.67, 10.67], [-5.25, 7.55, 10.75], [-4.56, 1.3, 11.07], [-0.69, 0.56, 11.58], [-5.35, 5.97, 11.58], [-2.32, 3.78, 11.99], [-3.74, 5.65, 12.17], [-4.05, 2.27, 12.4], [-2.63, 6.86, 12.83], [-6.46, 6.2, 12.93], [-0.9, 3.36, 13.83], [-4.73, 2.71, 13.93], [-3.31, 7.29, 14.36], [-3.62, 3.91, 14.58], [-5.04, 5.78, 14.76], [-2.01, 3.6, 15.17], [-4.83, 1.42, 15.18], [-0.96, 0.69, 15.68], [-2.11, 2.01, 16.0], [-1.33, 4.92, 16.07], [-3.68, 1.3, 16.53], [-5.04, 7.2, 16.74], [-2.32, 7.54, 17.21], [-1.84, 5.87, 17.41], [-4.19, 2.25, 17.88], [-3.4, 5.16, 17.95], [-4.56, 6.48, 18.26], [-6.13, 5.75, 18.77], [-3.51, 3.57, 18.77], [-0.48, 1.39, 19.18], [-1.9, 3.26, 19.36], [-4.05, 7.46, 19.58], [-6.23, 4.47, 20.01], [-4.62, 3.81, 20.12], [-4.5, 0.97, 21.01], [-2.89, 0.32, 21.12], [-1.47, 4.9, 21.55], [-1.78, 1.52, 21.77], [-3.2, 3.39, 21.95], [-5.61, 1.21, 22.36], [-4.8, 6.58, 22.33], [-6.37, 5.86, 22.86], [-2.09, 7.2, 23.18], [-4.95, 2.53, 23.26], [-3.65, 6.46, 23.7], [-3.12, 4.8, 23.9], [-5.86, 5.15, 24.37], [-5.47, 3.46, 24.62], [-4.17, 7.42, 25.02], [-1.55, 2.77, 25.2], [-2.71, 4.11, 25.47], [-4.28, 3.36, 25.93], [-1.72, 1.15, 26.0], [-6.01, 6.68, 26.23], [-5.55, 0.88, 26.55], [-2.17, 5.14, 26.74], [-4.43, 2.07, 27.16], [-2.93, 1.22, 27.23], [-13.62, 5.92, 6.6], [-1.3, 5.22, 7.08], [-14.22, 1.91, 7.22], [-16.4, 6.34, 7.36], [-15.94, 0.71, 7.55], [-14.78, 6.05, 7.91], [-12.13, 3.77, 7.99], [-13.76, 2.98, 8.44], [-14.86, 4.41, 8.69], [-14.06, 7.3, 8.87], [-16.39, 3.7, 9.35], [-16.01, 2.02, 9.58], [-13.27, 2.38, 10.04], [-12.72, 0.71, 10.21], [-16.91, 4.67, 10.67], [-16.13, 7.55, 10.75], [-15.44, 1.3, 11.07], [-11.57, 0.56, 11.58], [-16.23, 5.97, 11.58], [-13.2, 3.78, 11.99], [-14.62, 5.65, 12.17], [-14.93, 2.27, 12.4], [-13.51, 6.86, 12.83], [-17.34, 6.2, 12.93], [-11.78, 3.36, 13.83], [-15.61, 2.71, 13.93], [-14.19, 7.29, 14.36], [-14.5, 3.91, 14.58], [-15.92, 5.78, 14.76], [-12.89, 3.6, 15.17], [-15.71, 1.42, 15.18], [-11.84, 0.69, 15.68], [-12.99, 2.01, 16.0], [-12.21, 4.92, 16.07], [-14.56, 1.3, 16.53], [-15.92, 7.2, 16.74], [-13.2, 7.54, 17.21], [-12.72, 5.87, 17.41], [-15.07, 2.25, 17.88], [-14.29, 5.16, 17.95], [-15.44, 6.48, 18.26], [-17.01, 5.75, 18.77], [-14.39, 3.57, 18.77], [-11.36, 1.39, 19.18], [-12.78, 3.26, 19.36], [-14.93, 7.46, 19.58], [-17.11, 4.47, 20.01], [-15.5, 3.81, 20.12], [-15.38, 0.97, 21.01], [-13.77, 0.32, 21.12], [-12.35, 4.9, 21.55], [-12.66, 1.52, 21.77], [-14.08, 3.39, 21.95], [-16.49, 1.21, 22.36], [-15.7, 6.63, 22.38], [-17.27, 5.87, 22.87], [-12.97, 7.22, 23.25], [-15.82, 2.55, 23.25], [-14.57, 6.52, 23.77], [-14.04, 4.86, 23.96], [-16.74, 5.18, 24.39], [-16.33, 3.48, 24.6], [-15.08, 7.49, 25.13], [-12.48, 2.82, 25.27], [-13.6, 4.2, 25.54], [-15.16, 3.37, 25.95], [-12.66, 1.24, 26.1], [-16.87, 6.58, 26.33], [-16.41, 0.84, 26.55], [-13.07, 5.25, 26.8], [-15.44, 2.14, 27.2], [-13.85, 1.37, 27.43], [-14.36, 3.34, 41.34], [-16.87, 4.05, 40.02], [-16.26, 1.55, 37.96], [-14.37, 3.35, 36.34], [-16.88, 4.07, 34.61], [-16.3, 1.59, 32.8], [-14.17, 3.37, 30.91], [-16.68, 3.44, 29.25], [-11.24, 0.09, 41.34], [-13.75, 0.81, 40.02], [-14.98, 5.88, 37.96], [-11.25, 0.1, 36.34], [-13.76, 0.82, 34.61], [-14.99, 5.84, 32.8], [-12.82, 7.6, 30.87], [-13.44, 0.87, 29.62], [-6.84, 1.18, 41.34], [-9.35, 1.89, 40.02], [-10.58, 6.96, 37.96], [-6.85, 1.18, 36.34], [-9.36, 1.91, 34.61], [-10.58, 7.01, 32.99], [-6.96, 1.3, 31.05], [-9.42, 2.25, 29.8], [-9.96, 4.42, 41.34], [-12.47, 5.14, 40.02], [-11.86, 2.63, 37.96], [-9.97, 4.43, 36.34], [-12.48, 5.15, 34.61], [-11.84, 2.64, 32.98], [-9.95, 4.43, 31.49], [-12.14, 4.78, 28.76], [-2.44, 2.26, 41.34], [-4.95, 2.97, 40.02], [-4.34, 0.47, 37.96], [-2.45, 2.27, 36.34], [-4.96, 2.99, 34.61], [-4.31, 0.45, 32.82], [-2.5, 2.43, 30.93], [-5.1, 3.04, 29.57], [-5.56, 5.5, 41.34], [-8.07, 6.22, 40.02], [-7.46, 3.71, 37.96], [-5.57, 5.51, 36.34], [-8.08, 6.23, 34.61], [-7.42, 3.73, 32.86], [-5.79, 5.39, 31.04], [-8.89, 5.81, 28.47], [-17.48, 6.59, 41.34], [-3.67, 7.3, 40.02], [-3.06, 4.79, 37.96], [-17.49, 6.59, 36.34], [-3.68, 7.32, 34.61], [-3.23, 4.73, 32.84], [-17.18, 6.28, 29.93], [-3.45, 5.94, 28.31]], "largest_force_eV_per_A": 0.054}, "notes_on_the_results": {"warnings": ["The joined cell has rearranged, moving an atom of In in InTe by 1.8 Å, and another search could end elsewhere."]}, "run_times": ["structure search with the learned potential PET-MAD and D3 (272 atoms): 828 s on 16 vCPUs (AMD EPYC).", "r²SCAN+rVV10 potentials and edges of a bulk crystal in our DFT code (24 atoms): 5 s on 16 vCPUs (AMD EPYC).", "HSE06 band edges of a bulk crystal in our DFT code (24 atoms): 12 s on 16 vCPUs (AMD EPYC).", "r²SCAN+rVV10 relaxation of a slab in our DFT code, 5 runs (56 to 272 atoms): 85 to 1,838 s each on 16 vCPUs (Intel Xeon).", "r²SCAN+rVV10 single point of a slab in our DFT code, 5 runs (56 to 272 atoms): 67 to 638 s each on 16 vCPUs (AMD EPYC, Intel Xeon)."]}